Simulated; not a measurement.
{"series": "Adsorption of oxidants on diamond(100)-(2×1), with one H on each dimer atom", "what_changes": "the oxidant", "about": "These values are gathered from the members' own records, and the series may have further members that aren't given here. A pair of members is compared in the methods that have both. The methods disagree on it if two put it in opposite orders, each by more than any stated margin, and it's otherwise too close to tell if one is within that margin. Signs are counted likewise. A percentage is null where the mean size is within the margin. Agreement between methods doesn't show that they're right.", "quantities": [{"quantity": "adsorption energy, in eV", "methods_and_checks": ["Plane-wave PAW DFT, with one adsorbate in a periodic slab's cell. A learned potential proposed the poses, r²SCAN+rVV10 relaxed the best, and the other functionals took its lowest structure, which they relaxed again on metals and left as it was elsewhere, so another form may be lower in them. Each value is for the lowest structure found in which the adsorbate stays whole, counted from the clean slab and the free adsorbate, and is negative for binding. A member that reacted in every start, or in effect in its lowest structure, is missing. Reactions weren't searched for and no barrier was calculated, so a member with no remark on a lower product may be only metastable too. Members can also differ in their cell, as each one's coverage shows, and unlike surfaces in their slab's thickness and in how fully they're ended."], "members": [{"member": "H2O", "note": "1.0 per nm²; no bond to the surface; its class is unchecked against measurements", "r²SCAN+rVV10": -0.15, "rev-vdW-DF2": -0.11, "RPBE-D3": -0.15, "HSE06-D3": -0.13, "ωB97M-V": -0.14}, {"member": "O2", "note": "1.0 per nm²; no bond to the surface; its class is unchecked against measurements", "r²SCAN+rVV10": -0.11, "rev-vdW-DF2": -0.09, "RPBE-D3": -0.1, "HSE06-D3": -0.08, "ωB97M-V": -0.11}, {"member": "O3", "note": "1.0 per nm²; no bond to the surface; its class is unchecked against measurements; its own record has a doubt", "r²SCAN+rVV10": -0.43, "rev-vdW-DF2": -0.41, "RPBE-D3": -0.4, "HSE06-D3": -0.14}], "agreement": {"margin": 0.05, "all methods": {"on_each_member's_sign": {"agree": 3, "disagree": 0}, "on_each_pair's_order": {"agree": 1, "disagree": 0, "too_close_to_tell": 2}}, "rev-vdW-DF2 against r²SCAN+rVV10": {"on_each_member's_sign": {"agree": 3, "disagree": 0}, "on_each_pair's_order": {"agree": 2, "disagree": 0, "too_close_to_tell": 1}, "mean_difference": 0.0267, "mean_absolute_difference_as_percent_of_the_mean_size": 11.6, "mean_absolute_difference_in_changes_between_members_as_percent_of_their_mean_size": 6.2}, "RPBE-D3 against r²SCAN+rVV10": {"on_each_member's_sign": {"agree": 3, "disagree": 0}, "on_each_pair's_order": {"agree": 2, "disagree": 0, "too_close_to_tell": 1}, "mean_difference": 0.0133, "mean_absolute_difference_as_percent_of_the_mean_size": 5.8, "mean_absolute_difference_in_changes_between_members_as_percent_of_their_mean_size": 9.4}, "HSE06-D3 against r²SCAN+rVV10": {"on_each_member's_sign": {"agree": 3, "disagree": 0}, "on_each_pair's_order": {"agree": 1, "disagree": 0, "too_close_to_tell": 2}, "mean_difference": 0.113, "mean_absolute_difference_as_percent_of_the_mean_size": 49.3, "mean_absolute_difference_in_changes_between_members_as_percent_of_their_mean_size": 84.4}, "ωB97M-V against r²SCAN+rVV10": {"on_each_member's_sign": {"agree": 2, "disagree": 0}, "on_each_pair's_order": {"agree": 0, "disagree": 0, "too_close_to_tell": 1}, "mean_difference": 0.005, "mean_absolute_difference_as_percent_of_the_mean_size": 3.8, "mean_absolute_difference_in_changes_between_members_as_percent_of_their_mean_size": null}}}]}